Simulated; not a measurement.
{"title": "Ge (adatom) + In (top layer) → Ge (top layer) + In (adatom), on InN(10-10)", "sort": "incorporation of an adatom", "process": "epitaxy on InN from the vapour, or its doping, pretreatment or contamination", "equation": "Ge (adatom) + In (top layer) → Ge (top layer) + In (adatom)", "surface": "InN(10-10): the unreconstructed m-plane. It is clean.", "series": [{"series": "incorporation of an adatom, as the dopant changes (its sublattice: cation sites; crystal: InN; face: (10-10); cover: none)", "what_changes": "the dopant", "here": "Ge"}, {"series": "incorporation of an adatom, as the crystal changes (dopant: Ge; its sublattice: cation sites; face: (10-10); cover: none)", "what_changes": "the crystal", "here": "InN"}, {"series": "incorporation of an adatom, as the face changes (dopant: Ge; its sublattice: cation sites; crystal: InN; cover: none)", "what_changes": "the face", "here": "(10-10)"}], "method": {"slab": "The slab has 6 atomic layers, and was built at the bulk's r²SCAN+rVV10 lattice constants. Its lowest two layers are held, as is the underside's ending of H. The top's reconstruction and cover were chosen, and weren't tested against others. For this record DFT relaxed all but the 48 held atoms of the slab's 113 (In₄₈GeN₄₈H₁₆), in a periodic cell of 14.15 by 11.41 Å at 90° (1.61 nm²) that is 22.5 Å high.", "dft": "Plane-wave PAW DFT in our DFT code, with a cutoff of 510 eV (around which the plane waves fade out), a 2×2 mesh of k-points shifted from Γ by 0.5 and 0.5 of a step, Gaussian smearing of 0.02 eV and a dipole correction. Structures were converged on r²SCAN+rVV10's own forces, to 0.03 eV/Å unless a doubt says otherwise, by our optimiser, in which a learned potential only chooses the next point. Each energy is then a single point with a search for lower electronic states, magnetic ones included. The values in HSE06-D3(BJ), rev-vdW-DF2 and RPBE are such single points on r²SCAN+rVV10's structures, and not those methods' own minima or saddles. RPBE has no dispersion term, so can put a state that dispersion binds, as it does a large adsorbed molecule, far too high.", "search": "Where a state's sites or forms were searched, that was done with the potential PET-MAD (PET-MAD-S 1.6, learned from r²SCAN without spin), with D3(BJ) added. DFT relaxed the lowest few, and its lowest is given, passing over any that were seen to have split or swapped atoms. A lower form may exist."}, "known_errors": ["This sort of energy hasn't been checked against measurements.", "On our structures, mostly of non-metals, VASP's single points repeated 133 of r²SCAN+rVV10's barriers to 0.008 eV on average (1% of their mean size), and 159 reaction energies to 0.012 eV (1%). A finer k-mesh moved such values by under 0.01 eV on average (under 1%), and by 0.17 eV at most.", "Energies are electronic ones, extrapolated to no smearing, with no zero-point, thermal or entropy terms and no spin–orbit coupling. They hold for this slab and coverage, and the slab's size wasn't varied for this case."], "doubts": ["Some of these results are doubtful; see the notes after them."], "values": [{"quantity": "incorporation energy", "definition": "The change in energy as an adatom of Ge and one In atom of the top layer swap roles, which is negative where that is favoured. Each adatom is in the lowest place that was found near the site, other than those in which it enters the lattice, which can be lower. No path between the two was calculated.", "eV": {"r²SCAN+rVV10": -1.02, "HSE06-D3(BJ)": -1.04, "rev-vdW-DF2": -1.11, "RPBE": -1.12}, "agreement": "The slab's 3 methods with dispersion agree on the sign, and span 0.09 eV, or 9% of r²SCAN+rVV10's value. RPBE, without dispersion, has the same sign as r²SCAN+rVV10."}], "notes": ["HSE06-D3(BJ)'s values are less sure, since the program warned of the state “Ge in the top layer, and the In atom that it displaced as an adatom nearby” (dispersion reference change)."], "states": {"about": "All of these are r²SCAN+rVV10's, unless a key names another method. An atom's number is its place in the cell, and a bonded neighbour is any atom within about 1.3 times the sum of the covalent radii, which at a saddle can be a mere contact. A slab's gap and edges are those of the whole thin slab at its k-points, surface states and underside included, so they aren't the material's own. Those points omit Γ, so they can overstate even the slab's gap, and serve only to compare states. The dipole is the whole cell's, and is positive where its positive end is on top.", "each": [{"state": "Ge as an adatom", "formula": "In₄₈GeN₄₈H₁₆", "forms_relaxed_by_dft": 3, "bonded_neighbours_Å": {"Ge113": "N6 1.80, In2 2.85", "In2": "N22 2.18, N23 2.18, Ge113 2.85"}, "bader_charges_e": {"Ge113": 0.74, "In2": 0.82}, "gap_eV": {"r²SCAN+rVV10": 1.01, "HSE06-D3(BJ)": 1.51}, "band_edges_from_the_vacuum_eV": {"r²SCAN+rVV10": {"highest_filled": -5.06, "lowest_empty": -4.04}, "HSE06-D3(BJ)": {"highest_filled": -5.25, "lowest_empty": -3.74}}, "dipole_e_Å": 0.62, "positions_Å": "In2 5.31 2.64 15.07; N6 5.31 5.96 15.01; N22 3.62 2.08 13.81; N23 7.00 2.08 13.81; Ge113 5.31 5.06 16.57"}, {"state": "Ge in the top layer, and the In atom that it displaced as an adatom nearby", "formula": "In₄₈GeN₄₈H₁₆", "forms_relaxed_by_dft": 8, "bonded_neighbours_Å": {"In113": "N14 2.27, Ge2 3.11", "Ge2": "N6 1.83, N22 2.01, N23 2.01, In113 3.11"}, "bader_charges_e": {"In113": 0.53, "Ge2": 1.21}, "gap_eV": {"r²SCAN+rVV10": 0.44, "HSE06-D3(BJ)": 0.72}, "band_edges_from_the_vacuum_eV": {"r²SCAN+rVV10": {"highest_filled": -4.54, "lowest_empty": -4.1}, "HSE06-D3(BJ)": {"highest_filled": -4.59, "lowest_empty": -3.87}}, "dipole_e_Å": 0.61, "positions_Å": "Ge2 5.31 2.83 14.81; N6 5.31 4.65 14.56; N14 5.31 -0.68 14.87; N22 3.69 2.18 13.81; N23 6.92 2.18 13.81; In113 5.31 0.47 16.83"}]}, "notes_on_the_results": {"doubts": ["As DFT relaxed the state “Ge as an adatom”, N6–In10 formed.", "The slab is bonded otherwise in the state “Ge in the top layer, and the In atom that it displaced as an adatom nearby” than in “Ge as an adatom” (N6–In10 parted), so the energy between them includes that rebuilding."]}, "run_times": ["relaxations with the learned potential PET-MAD and D3(BJ), 2 runs (113 atoms): 108 to 140 s each on 8 vCPUs (AMD EPYC, Intel Xeon).", "r²SCAN+rVV10 relaxation in our DFT code, with the learned potential PET-MAD choosing the steps, 12 runs (113 atoms): 85 to 247 s each on 16 vCPUs (AMD EPYC, Intel Xeon).", "r²SCAN+rVV10 single point in our DFT code, with a search for lower electronic states, 12 runs (113 atoms): 155 to 1,018 s each on 16 vCPUs (AMD EPYC).", "rev-vdW-DF2 single point in our DFT code, with a search for lower electronic states, 2 runs (113 atoms): 175 to 179 s each on 16 vCPUs (AMD EPYC).", "RPBE single point in our DFT code, with a search for lower electronic states, 2 runs (113 atoms): 163 to 177 s each on 16 vCPUs (AMD EPYC).", "HSE06-D3(BJ) single point in our DFT code, with a search for lower electronic states, 2 runs (113 atoms): 23 to 25 s each on one H200."]}